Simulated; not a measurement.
{"formula": "Ti4CrSi3", "space_group": "I4/mcm", "property": "plasma frequency and Fermi velocity", "method": {"name": "r²SCAN", "program": "The DFT code and BoltzTraP2 26.3.1", "known_error": "In our tests on 28 metals, its plasma frequencies missed the measured ones by 13% in the median and were mostly too high, most of all in the magnets Fe and FeSn, at 1.7 and 2.6 times the measured."}, "notes": ["BoltzTraP2 interpolated the bands from 599 irreducible k-points. The sums over the Fermi surface are at 300 K, without spin–orbit coupling. The plasma frequency is Drude's, unscreened. All electrons are taken to have one mean free path λ, which isn't calculated. Correlations that make electrons heavier are left out.", "These are the figures of the magnetic order that is given, and can change much with that order.", "The remaining notes are on the crystal's structure and ground state.", "r²SCAN can give a metal moments that are too large, or that the real one lacks, and can choose the wrong order."], "values": {"plasma_frequency_eV": 2.0, "rms_fermi_velocity_1e5_m_per_s": 2.09, "resistivity_times_mean_free_path_1e-16_ohm_m2": 27.9, "lowest_plasma_frequency_eV": 1.75, "highest_plasma_frequency_eV": 2.43, "resistivity_times_mean_free_path_along_best_axis_1e-16_ohm_m2": 20.2, "resistivity_times_mean_free_path_along_worst_axis_1e-16_ohm_m2": 34.5}, "structure": {"cell": {"a": 9.771, "c": 4.873}, "sites": [["Ti", "16k", 0.0811, 0.2197, 0], ["Cr", "4b", 0, 0.5, 0.25], ["Si", "4a", 0, 0, 0.25], ["Si", "8h", 0.1554, 0.6554, 0]], "relaxed_in": "r²SCAN", "starting_structure": "a guess, made by putting other elements into another crystal's structure, and relaxing or resizing it with learned potentials"}, "ground_state": {"method": "r²SCAN", "program": "dft", "energy_above_hull_meV_per_atom": 0, "magnetic_order": "antiferromagnetic"}, "notes_on_the_results": {"notes": ["The plasma frequency is 1.75 eV in the ab plane and 2.43 along c, with a root mean square of 2.00. On their own k-mesh, these sums have 0.51 states per eV and atom at the Fermi level.", "The resistivity times λ is 34.5 × 10⁻¹⁶ Ω m² in the ab plane and 20.2 along c, with a harmonic mean of 27.9."]}, "run_times": {"this_property": ["r²SCAN single point with band energies, 8 runs (32 atoms, 180 k-points, spin-polarised): from 55 s (bands at 40 k-points) to 3.9 min (bands at 320 k-points) on 16 vCPUs (AMD EPYC), summing to 20 min.", "BoltzTraP2, band interpolation and Boltzmann transport, 4 runs (32 atoms): from 5 s (34 bands, 40 irreducible k-points) to 7 s (36 bands, 599 irreducible k-points) on 4 vCPUs (AMD EPYC), summing to 22 s.", "Together these used 5.3 vCPU-hours."]}}